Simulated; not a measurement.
{"title": "Ordered monolayers of R–PO(OH)₂ (R = benzyl) on bare AlN(10-10)", "method": "Plane-wave PAW DFT in VASP 6.6.1, at 0 K with no vibrations. rev-vdW-DF2 relaxed the structures, and r²SCAN+rVV10, optB88-vdW and BEEF-vdW are single points on those. The three vdW-DFs use VASP's recommended PAW datasets at 500 eV, and r²SCAN+rVV10 harder ones at 600 eV. The single points have real-space projectors, a dipole correction and on a metal a finer mesh of k-points than the relaxations. Smearing is Gaussian, of 0.15 eV on a metal and otherwise 0.03, and energies are extrapolated to none. At each density, rigid molecules with extended chains were packed from random starts, the learned potential PET-MAD-S with D3 relaxed and varied the best of those, and DFT relaxed the lowest few. The free molecule is the lowest of up to four conformers, with its chain extended. A second search on the potential began from the lowest arrangements of the heads and their protons that it had found with ethyl tails.", "known_errors": "This kind of calculation missed our marks against measured monolayers, each of which was compared at its measured density, or else at the one with the lowest energy per molecule. For 33 layers the change of work function was off by 0.5 to 0.6 eV (69 to 87%, by the functional), mostly too negative, which is about as poor as guessing one value. Only 8 of those were measured from a clean face, and there rev-vdW-DF2 was off by 0.4 eV (56%). The tilts of 22 were off by 23° (109%), mostly too large. The thicknesses of 13 were off by 18%, and the densities of 18 by 19%, both mostly too small. The energies are unchecked. A second, harder search of 55 random layers found a packing over 0.1 eV lower for 3 of them, by up to 0.3 eV (16%). It moved their changes of work function, which depend strongly on the packing, by about 0.14 eV (12%) on average, and by up to 1.6 eV. Finer k-points moved 16 layers' energies by at most 0.02 eV (0.3% on average). The layer is a perfect crystal with at most three molecules in its cell, on a flat face. So small a cell can space the heads unevenly, which overstates a layer's crowding. A real layer has disordered chains, domains and pinholes, and may rebuild the face, as thiolates do on Cu, Ag and Au by binding adatoms. The search started from the stated form of the head, with acidic protons free to move, so another form may be lower. No barrier to forming the layer, or to its falling apart, was calculated. The energies leave out the entropy that a gas loses on binding, and any solvent, so they don't by themselves say which density forms. ", "face": {"name": "bare AlN(10-10)", "made": "The slab was cut from the bulk crystal, with 4 bilayers and a bare, relaxed back. The lowest 2 are held. It keeps the lattice constants of r²SCAN+rVV10, and was relaxed again in each layer's own cell."}, "molecule": {"formula": "C₇H₉O₃P", "smiles": "OP(=O)(O)Cc1ccccc1", "R": "benzyl"}, "equation": "R–PO(OH)₂ → RPO₃H* + H*", "notation": "* marks what is on the face, and a negative energy is downhill from the clean face and the gas. The H* is on one of the face's anions. A tilt is from the face's normal, and the thickness runs from the clean face's highest atom to each molecule's highest, both other than H, and is averaged over the cell's molecules. The change of work function is that of the vacuum level over the face, against that under the slab. It leaves out band bending.", "layers": [{"molecules_per_nm²": 4.32, "area_per_molecule_Å²": 23.2, "molecules_in_the_cell": 2, "k_points": "2×4", "energy_of_the_equation_per_molecule_eV": {"rev-vdW-DF2": -5.91, "r²SCAN+rVV10": -6.31, "optB88-vdW": -6.31, "BEEF-vdW": -5.61}, "energy_per_area_in_rev-vdW-DF2_eV_per_nm²": -25.5, "change_of_work_function_eV": {"rev-vdW-DF2": 0.19, "r²SCAN+rVV10": 0.31, "optB88-vdW": 0.2, "BEEF-vdW": 0.37}, "tilt_of_each_tail_degrees": [29, 30], "thickness_Å": 8.1, "each_molecule's_bonds_to_the_face_Å": ["O–Al 1.75, O–Al 1.80, O–Al 1.81", "O–Al 1.75, O–Al 1.76"], "packings_relaxed_with_the_potential": 480, "DFT's_other_packings_above_it_eV_per_molecule": [0.04, 0.29], "doubts": ["Some of these results are doubtful; see the notes after them."], "notes_on_the_results": {"doubts": ["Protons moved as it relaxed. In each cell the molecules have given 4 to the face, where by the equation they give 2. The values are of the relaxed structure.", "The molecules have pulled 1 Al a cell out of the face, so they may go on to etch it."]}}, {"molecules_per_nm²": 3.24, "area_per_molecule_Å²": 30.9, "molecules_in_the_cell": 1, "k_points": "3×4", "energy_of_the_equation_per_molecule_eV": {"rev-vdW-DF2": -6.91, "r²SCAN+rVV10": -7.35, "optB88-vdW": -7.25, "BEEF-vdW": -6.51}, "energy_per_area_in_rev-vdW-DF2_eV_per_nm²": -22.4, "change_of_work_function_eV": {"rev-vdW-DF2": 0.93, "r²SCAN+rVV10": 1.06, "optB88-vdW": 0.95, "BEEF-vdW": 1.11}, "tilt_of_each_tail_degrees": [63], "thickness_Å": 6.6, "each_molecule's_bonds_to_the_face_Å": ["O–Al 1.75, O–Al 1.77"], "packings_relaxed_with_the_potential": 239, "DFT's_other_packings_above_it_eV_per_molecule": [0.06, 0.08], "notes_on_the_results": {"doubts": ["Protons moved as it relaxed. In each cell the molecules have given 2 to the face, where by the equation they give 1. The values are of the relaxed structure."]}}, {"molecules_per_nm²": 2.59, "area_per_molecule_Å²": 38.6, "molecules_in_the_cell": 2, "k_points": "2×2", "energy_of_the_equation_per_molecule_eV": {"rev-vdW-DF2": -7.0, "r²SCAN+rVV10": -7.48, "optB88-vdW": -7.33, "BEEF-vdW": -6.47}, "energy_per_area_in_rev-vdW-DF2_eV_per_nm²": -18.1, "change_of_work_function_eV": {"rev-vdW-DF2": 0.45, "r²SCAN+rVV10": 0.54, "optB88-vdW": 0.46, "BEEF-vdW": 0.61}, "tilt_of_each_tail_degrees": [108, 55], "thickness_Å": 5.2, "each_molecule's_bonds_to_the_face_Å": ["O–Al 1.76, O–Al 1.78", "O–Al 1.79, O–Al 1.79"], "packings_relaxed_with_the_potential": 480, "DFT's_other_packings_above_it_eV_per_molecule": [0.01, 0.18], "notes_on_the_results": {"doubts": ["Protons moved as it relaxed. In each cell the molecules have given 4 to the face, where by the equation they give 2. The values are of the relaxed structure."]}}], "between_the_densities": {"molecules_per_nm²_with_the_lowest_energy_per_molecule": {"rev-vdW-DF2": 2.59, "r²SCAN+rVV10": 2.59, "optB88-vdW": 2.59, "BEEF-vdW": 3.24}, "one_density_is_within_0.05_eV_of_the_lowest_in_every_method": true, "energy_of_each_added_molecule_eV": {"from 2.59 to 3.24 per nm²": {"rev-vdW-DF2": -6.5, "r²SCAN+rVV10": -6.8, "optB88-vdW": -7.0, "BEEF-vdW": -6.7}, "from 3.24 to 4.32 per nm²": {"rev-vdW-DF2": -2.9, "r²SCAN+rVV10": -3.2, "optB88-vdW": -3.5, "BEEF-vdW": -2.9}}, "note": "An added molecule's energy is a small difference between two layers, which magnifies their errors several times."}, "structure_of_one_layer": {"molecules_per_nm²": 4.32, "cell_Å": [[8.213, 4.386, 0.0], [-2.343, 4.386, 0.0], [0.0, 0.0, 36.0]], "atoms_Å": ["Al 4.04 2.31 1.20 held", "N 3.22 3.86 1.00 held", "Al 4.31 5.10 1.76 held", "N 3.42 6.78 1.84 held", "Al 5.47 2.94 3.68 held", "N 4.58 4.61 3.64 held", "Al 5.67 5.85 4.51 held", "N 4.78 7.53 4.53 held", "Al 6.83 3.66 6.35", "N 5.95 5.34 6.33", "Al -1.18 2.19 7.25", "N -2.07 3.88 7.24", "Al -2.35 4.40 9.03", "N -0.89 1.67 9.08", "Al 0.17 2.94 9.93", "N -0.70 4.60 9.90", "Al 6.78 3.77 1.20 held", "N 5.96 5.32 1.00 held", "Al -1.16 2.18 1.76 held", "N -2.06 3.85 1.84 held", "Al -0.01 0.02 3.68 held", "N -0.90 1.68 3.64 held", "Al 0.20 2.93 4.51 held", "N -0.70 4.60 4.53 held", "Al 1.37 0.75 6.35", "N 0.46 2.42 6.33", "Al 1.55 3.68 7.20", "N 0.67 5.35 7.26", "Al 0.46 5.89 9.10", "N 1.77 3.10 8.97", "Al 2.00 6.12 11.87", "N 1.99 6.13 10.05", "Al 1.31 0.85 1.20 held", "N 0.48 2.39 1.00 held", "Al 1.58 3.64 1.76 held", "N 0.68 5.31 1.84 held", "Al 2.73 1.48 3.68 held", "N 1.84 3.15 3.64 held", "Al 2.93 4.39 4.51 held", "N 2.04 6.07 4.53 held", "Al 4.10 2.21 6.36", "N 3.21 3.88 6.32", "Al 4.30 5.13 7.21", "N 3.40 6.80 7.27", "Al 3.09 7.25 9.12", "N 4.67 4.61 8.97", "Al 5.69 5.81 9.98", "N 4.82 7.48 9.88", "O 0.61 2.68 11.60", "P 1.64 3.06 12.69", "O 2.75 2.00 12.71", "O 2.28 4.45 12.46", "C 0.64 2.99 14.18", "C 1.15 3.60 15.46", "C 0.26 4.33 16.26", "C 0.65 4.81 17.52", "C 1.95 4.58 17.97", "C 2.86 3.89 17.17", "C 2.46 3.40 15.92", "H 3.79 4.62 9.52", "H 0.42 1.91 14.30", "H -0.31 3.46 13.89", "H -0.76 4.51 15.91", "H -0.06 5.37 18.12", "H 2.26 4.96 18.95", "H 3.88 3.71 17.51", "H 3.17 2.82 15.32", "O 5.62 5.21 11.62", "P 6.17 4.27 12.76", "O 5.43 2.89 12.64", "O 7.66 4.12 12.69", "C 5.55 5.06 14.27", "C 6.18 4.61 15.56", "C 6.86 5.54 16.36", "C 7.42 5.17 17.58", "C 7.31 3.85 18.02", "C 6.65 2.91 17.23", "C 6.09 3.28 16.01", "H 4.83 7.77 10.88", "H 4.45 4.90 14.28", "H 5.70 6.15 14.12", "H 6.91 6.58 16.04", "H 7.93 5.92 18.19", "H 7.75 3.55 18.98", "H 6.57 1.87 17.56", "H 5.58 2.53 15.40", "H -0.91 4.86 10.88", "H 2.23 3.87 9.49"]}, "run_times": ["rev-vdW-DF2 relaxation of a molecule in VASP, with the learned potential PET-MAD-S choosing the steps, 4 runs (20 atoms): 367 to 584 s each on 32 vCPUs (AMD EPYC).", "single points of a molecule in VASP, in rev-vdW-DF2, optB88-vdW, BEEF-vdW (20 atoms): 721 s on 32 vCPUs (AMD EPYC).", "single points of a molecule in VASP, in r²SCAN+rVV10 (20 atoms): 303 s on 32 vCPUs (AMD EPYC).", "search over packings with the learned potential PET-MAD-S and D3, 21 runs (74 to 120 atoms): 526 to 1,464 s each on 32 vCPUs (AMD EPYC, Intel Xeon).", "rev-vdW-DF2 relaxation in VASP, with the learned potential PET-MAD-S choosing the steps, 12 runs (52 to 120 atoms): 199 to 1,118 s each on 32 vCPUs (AMD EPYC, Intel Xeon).", "rev-vdW-DF2 relaxation in VASP, with the learned potential PET-MAD-S choosing the steps, 5 runs (32 to 48 atoms): 241 to 2,094 s each on 16 vCPUs (AMD EPYC).", "single points in VASP, in rev-vdW-DF2, optB88-vdW, BEEF-vdW, 4 runs (52 to 120 atoms): 286 to 1,210 s each on 32 vCPUs (AMD EPYC).", "single points in VASP, in r²SCAN+rVV10, 6 runs (32 to 120 atoms): 282 to 1,259 s each on 32 vCPUs (AMD EPYC).", "single points in VASP, in rev-vdW-DF2, with spin, 3 runs (52 to 120 atoms): 287 to 661 s each on 32 vCPUs (AMD EPYC, Intel Xeon).", "single points in VASP, in rev-vdW-DF2, optB88-vdW, BEEF-vdW, 2 runs (32 to 48 atoms): 450 to 920 s each on 16 vCPUs (AMD EPYC).", "search over packings with the learned potential PET-MAD-S and D3, 10 runs (45 to 52 atoms): 270 to 434 s each on 16 vCPUs (AMD EPYC, Intel Xeon)."]}